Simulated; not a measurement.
{"formula": "HfAg2Zn3", "space_group": "P6/mmm", "property": "Bader charges", "method": {"name": "r²SCAN, with Bader's analysis of the density", "program": "our DFT code", "known_error": "In our tests on over 100 crystals, our DFT code's and VASP's mean charges of an element differed by 0.01 e in the median, and by about 0.3 e at most, in perchlorates, where our DFT code's match a calculation with all the electrons."}, "notes": ["A Bader charge is not an oxidation state: in a salt it's usually smaller, and in an alloy it also counts how the atoms share the space.", "Our own script averages the atoms' charges, and gives any maximum of the density on a bond between two like atoms of a non-metal or metalloid to those atoms.", "Electrons between the atoms, as in an electride, count as an atom's unless the density has a maximum there.", "The values leave out spin–orbit coupling."], "structure": {"cell": {"a": 5.108, "c": 4.395}, "sites": [["Hf", "1a", 0, 0, 0], ["Ag", "2c", "1/3", "2/3", 0], ["Zn", "3g", 0.5, 0, 0.5]], "relaxed_in": "r²SCAN", "starting_structure": "a guess, made by putting other elements into a known structure and scaling its cell"}, "values": {"mean_charges_e": {"Hf": 1.57, "Ag": -0.72, "Zn": -0.04}, "mean_basin_volumes_Å3": {"Hf": 17.4, "Ag": 18.6, "Zn": 14.9}}, "ground_state": {"method": "r²SCAN", "program": "our DFT code", "energy_above_hull_meV_per_atom": 150, "magnetic_order": "none"}, "run_times": {"this_property": ["Our DFT code, r²SCAN single point with Bader charges (6 atoms, 1,100 k-points): 15 s on 4 vCPUs (AMD EPYC)."]}}